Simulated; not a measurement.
{"material": "Fm-3m NaCl(100) on C222₁ BaNb₂O₆(021)", "family": "junctions of semiconductors and insulators", "design": {"substrate": "BaNb2O6", "film": "NaCl", "fit": 1}, "method": "One abrupt interface between two stoichiometric slabs in vacuum, at 0 K, with the film strained to the substrate. Indices are on the axes of each space group's standard setting. Each crystal was relaxed beforehand in r²SCAN+rVV10 in VASP. The learned potential PET-MAD ranked its faces and endings, and with D3 chose the arrangement, and but for magnetic metals and some other magnets set the film's thinning and inner displacements and each slab's far face, which DFT holds as they are. r²SCAN+rVV10 in our DFT code (PAW, 480 eV, dipole correction) relaxed up to 6 Å on each side of the interface, and the same atoms of each slab alone, for up to three pairs of endings. The values are those of the pair with the highest work of separation less the cost of its two cuts, which is the potential's less what the bare slabs gain in DFT. Band edges are those of the unstrained bulk crystals in HSE06, plus any spin–orbit shift from r²SCAN in VASP, lined up by the atoms' potentials in each slab's middle, and followed to the interface along any field there.", "check_against_measurements": {"summary": "The valence offsets were compared with published measurements on 103 pairs, whatever face was measured, and the conduction offsets on 40, many of them derived from measured gaps. They were 0.91 and 0.93 eV off (root mean square). Half of the valence offsets were within 0.38 eV, but 19 missed by over 1 eV, and the worst by 3.9 eV. Sorted afterwards, those with a face that is said to be made neutral by a partly filled plane, or with a warning of a field, did no better than predicting no change, and those with a gap of over 6 eV were about 1.2 eV off. The work and the dipole are unchecked. About a fifth of the library was added after this comparison: most of its magnets, ordered alloys and semimetals, every crystal of over 24 atoms, and those with Pr, Nd or a noble gas.", "properties": {"valence offset": {"bar": "missed, with a mean error in a change of 0.92 eV, against a bar of 0.35 and 1.76 for predicting no change", "least_change_taken_as_resolved": "0.95 eV"}, "conduction offset": {"bar": "missed, with a mean error in a change of 0.70 eV, against a bar of 0.35 and 1.42 for predicting no change", "least_change_taken_as_resolved": "0.95 eV"}}}, "known_limit": "Our DFT code often warns that a k-mesh, which is shifted off Γ, lacks the crystal's symmetry. For 107 bulk crystals with that warning, the HSE06 gaps were within 0.1 eV of VASP's. Its effect on the slabs is untested.", "warnings": ["Only those faces of BaNb₂O₆ that have small cells were tried, so it may have one of lower energy.", "Nothing tests how far the two crystals would react in time, or whether this interface could be grown. Other faces, endings or oxygen contents can give very different values."], "caution": "Some of these results are doubtful; see the notes after them.", "substrate": {"formula": "BaNb2O6", "space_group": "C222_1", "lattice_lengths_A": [7.748, 12.237, 10.291], "face": "(021)", "cells_in_the_ending": 1, "outer_planes_before_relaxing": "BaO₃, Ba at 0.6 Å, Nb₂O₅ at 1.5 Å, Nb₂ at 1.9 Å (the cut goes through a plane of Ba₂O₆, and leaves it partly filled, with BaO₃)", "on_the_relaxed_bare_face": "each element's outermost atom lies at a depth of 0.0 Å for O, 0.5 Å for Ba and 1.6 Å for Nb", "hse06_gap_eV": 4.34, "r2scan_rvv10_gap_without_spin_orbit_coupling_eV": 3.36, "spin_orbit_coupling_included": true, "bare_ionisation_energy_eV": 7.12, "bare_electron_affinity_eV": 2.78}, "film": {"formula": "NaCl", "space_group": "Fm-3m", "lattice_lengths_A": [5.551, 5.551, 5.551], "face": "(100)", "cells_in_the_ending": 1, "outer_planes_before_relaxing": "NaCl, NaCl at 2.8 Å", "on_the_relaxed_bare_face": "each element's outermost atom lies at a depth of 0.0 Å for Cl and 0.1 Å for Na", "note": "The lattice lengths are the unstrained crystal's, and the bare levels the strained film's.", "hse06_gap_eV": 6.69, "r2scan_rvv10_gap_without_spin_orbit_coupling_eV": 6.02, "spin_orbit_coupling_included": false, "bare_ionisation_energy_eV": 7.55, "bare_electron_affinity_eV": 0.87}, "fit": "6 cells of NaCl(100) on 1 of BaNb₂O₆(021), with [01-1] along [100], in 92.8 Å² and 228 atoms; the film is strained by +1.7% and −1.3% in the plane and +0.2% along its normal", "values": {"valence_offset_eV": -0.02, "conduction_offset_eV": 2.32, "work_of_separation_J_per_m2": 0.37, "shortest_distance_across_A": 2.31, "interface_dipole_eV": 0.41, "alignment": "between types I and II, as the two valence edges are nearly level"}, "standard_errors": {}, "definitions": {"valence_offset_eV": "The film's valence edge less the substrate's.", "conduction_offset_eV": "The film's conduction edge less the substrate's.", "work_of_separation_J_per_m2": "The energy to part the interface into two relaxed slabs, with the film still strained.", "shortest_distance_across_A": "The shortest distance between an atom of the substrate and one of the film.", "interface_dipole_eV": "How far joining raises the film's levels against the substrate's, from where a common vacuum level puts them."}, "search": ["the learned potential PET-MAD, with D3's dispersion, relaxed 32 placings, and has a work of separation of 0.44 J/m² for this one", "BaNb₂O₆ ends, before relaxing and in one cell of its face, in BaO₃, Ba at 0.6 Å, Nb₂O₅ at 1.5 Å, Nb₂ at 1.9 Å (the cut goes through a plane of Ba₂O₆, and leaves it partly filled, with BaO₃)", "NaCl ends, before relaxing and in one cell of its face, in NaCl, NaCl at 2.8 Å"], "other_endings": [], "bonding": "shortest distance across 2.31 Å (Na–O, the film's atom first); contacts within 1.17 times their covalent radii and 0.7 Å of both atoms' shortest: Na–O 3.2 per nm² at 2.31–2.34 Å, Cl–Ba 2.2 per nm² at 3.07–3.13 Å, Na–Ba 1.1 per nm² at 3.71 Å", "structure": {"cell_A": [[7.748, 0.0, 0.0], [-3.874, 11.973, 0.0], [0.0, 0.0, 53.76]], "symbols": "O Ba O O Ba O Nb O O Nb O O Nb Nb O O O O O O O O Nb Nb O O Nb O O Nb O Ba O O Ba O O Ba O O Ba O Nb O O Nb O O Nb Nb O O O O O O O O Nb Nb O O Nb O O Nb O Ba O O Ba O O Ba O O Ba O Nb O O Nb O O Nb Nb O O O O O O O O Nb Nb O O Nb O O Nb O Ba O O Ba O O Ba O O Ba O Nb O O Nb O O Nb Nb O O O O O O O O Nb Nb O O Nb O O Nb O Ba O O Ba O Na Cl Na Cl Na Cl Na Cl Na Cl Na Cl Na Cl Na Cl Na Cl Na Cl Na Cl Na Cl Na Cl Na Cl Na Cl Na Cl Na Cl Na Cl Na Cl Na Cl Na Cl Na Cl Na Cl Na Cl Na Cl Na Cl Na Cl Na Cl Na Cl Na Cl Na Cl Na Cl Na Cl Na Cl Na Cl Na Cl Na Cl Na Cl Na Cl Na Cl Na Cl Na Cl", "substrate_atoms": 144, "positions_from_the_learned_potential_A": [[5.54, 0.83, 6.7], [3.91, 8.93, 7.15], [2.1, 7.1, 7.01], [-2.1, 6.92, 6.91], [3.98, 2.82, 7.64], [-3.7, 11.83, 7.89], [1.88, 6.39, 8.63], [-1.73, 10.06, 8.44], [-0.01, 6.03, 8.65], [-1.94, 6.27, 8.55], [3.92, 6.63, 8.98], [1.82, 10.15, 8.3], [1.92, 0.05, 8.83], [6.02, 0.12, 8.25], [6.1, 1.84, 9.2], [1.6, 1.94, 9.13], [3.72, 0.36, 8.52], [2.3, 4.54, 9.02], [5.49, 4.42, 8.92], [3.92, 9.24, 9.88], [1.68, 7.6, 10.12], [-1.62, 7.48, 10.16], [-1.95, 9.36, 10.23], [1.86, 9.67, 10.24], [-2.11, 11.52, 10.59], [3.87, 2.82, 10.48], [6.01, 3.24, 10.49], [0.01, 3.8, 10.56], [2.16, 11.52, 10.47], [2.04, 3.26, 10.51], [0.01, 9.77, 10.64], [3.85, 6.77, 11.67], [6.07, 2.05, 12.06], [1.71, 2.06, 12.05], [3.93, 0.36, 12.13], [-2.39, 9.37, 12.12], [2.42, 9.41, 12.12], [0.0, 6.32, 12.13], [5.56, 4.56, 12.03], [2.2, 4.58, 12.07], [-0.0, 0.07, 12.64], [-0.0, 8.93, 13.51], [5.94, 3.41, 13.62], [2.19, 7.16, 13.62], [3.88, 2.87, 13.64], [2.09, 3.34, 13.64], [-0.01, 3.86, 13.64], [-2.19, 7.15, 13.65], [1.79, 9.16, 13.92], [-2.06, 9.17, 13.99], [-1.65, 11.09, 14.23], [1.65, 11.1, 14.23], [3.88, 9.41, 14.38], [6.25, 1.83, 14.71], [1.46, 1.83, 14.71], [0.01, 6.22, 15.05], [5.52, 4.54, 15.19], [2.23, 4.54, 15.2], [1.81, 6.47, 15.43], [-2.09, 6.48, 15.51], [1.68, 8.48, 15.78], [3.87, 11.77, 15.78], [2.09, 0.32, 15.79], [3.88, 0.79, 15.79], [-1.69, 8.47, 15.8], [5.94, 0.26, 15.81], [3.87, 6.7, 15.91], [0.0, 3.59, 16.79], [-1.68, 10.99, 17.26], [1.69, 10.97, 17.29], [3.87, 9.27, 17.31], [1.5, 6.25, 17.34], [-1.46, 6.25, 17.34], [3.87, 3.24, 17.38], [1.69, 1.54, 17.4], [6.06, 1.52, 17.42], [0.0, 8.92, 17.9], [3.87, 5.81, 18.77], [2.06, 0.28, 18.87], [6.06, 4.04, 18.88], [3.88, 11.72, 18.9], [5.96, 0.21, 18.9], [3.87, 0.73, 18.9], [1.68, 4.02, 18.91], [5.66, 6.03, 19.18], [1.81, 6.04, 19.25], [2.23, 7.97, 19.49], [-2.23, 7.97, 19.49], [0.01, 6.28, 19.64], [-1.5, 10.68, 19.97], [1.46, 10.68, 19.97], [3.88, 3.1, 20.31], [1.65, 1.41, 20.45], [6.1, 1.41, 20.46], [5.69, 3.34, 20.69], [1.79, 3.35, 20.76], [5.56, 5.36, 21.04], [-0.01, 8.65, 21.04], [2.09, 9.17, 21.05], [3.88, 9.63, 21.05], [2.19, 5.34, 21.06], [-1.81, 9.1, 21.07], [-0.0, 3.57, 21.17], [3.87, 0.46, 22.05], [2.2, 7.96, 22.61], [-2.18, 7.92, 22.64], [-0.01, 6.19, 22.55], [5.37, 3.12, 22.57], [2.43, 3.12, 22.58], [-0.03, 0.2, 22.54], [1.7, 10.48, 22.61], [-1.69, 10.43, 22.65], [3.9, 5.73, 23.03], [-0.02, 2.74, 24.01], [2.04, 9.35, 24.15], [2.09, 0.97, 24.11], [0.03, 8.69, 24.14], [-1.73, 9.2, 24.19], [3.87, 9.7, 24.19], [5.61, 0.97, 24.24], [1.75, 3.13, 24.4], [5.68, 2.83, 24.5], [6.11, 4.87, 24.62], [1.62, 5.03, 24.54], [3.86, 3.22, 24.8], [2.3, 8.06, 25.74], [-2.32, 7.93, 25.59], [0.16, 0.18, 26.23], [1.64, 10.65, 25.47], [-1.61, 10.55, 25.59], [1.95, 0.48, 25.88], [5.62, 0.37, 26.46], [1.74, 2.48, 26.22], [3.84, 5.79, 25.75], [-1.86, 6.11, 26.07], [0.02, 6.46, 26.07], [5.94, 2.31, 26.44], [1.98, 6.26, 26.15], [3.71, 0.65, 26.77], [3.86, 9.63, 27.11], [5.68, 5.51, 27.74], [2.15, 5.77, 27.85], [3.82, 3.56, 27.55], [2.16, 11.55, 28.0], [2.28, 2.52, 46.95], [0.34, 0.52, 47.06], [0.35, 0.53, 44.25], [-1.6, 10.5, 44.21], [2.27, 10.5, 41.45], [0.34, 0.52, 41.45], [0.34, 0.52, 38.67], [6.15, 2.52, 38.67], [2.27, 10.5, 35.89], [0.34, 0.52, 35.89], [0.34, 0.48, 33.11], [2.27, 10.5, 33.03], [2.13, 10.72, 30.2], [0.45, 0.44, 30.29], [6.15, 2.52, 46.95], [4.21, 0.52, 47.06], [4.22, 0.53, 44.25], [2.28, 10.5, 44.21], [-1.6, 10.5, 41.45], [4.21, 0.52, 41.45], [4.21, 0.52, 38.67], [2.27, 2.52, 38.67], [-1.6, 10.5, 35.89], [4.21, 0.52, 35.89], [4.21, 0.54, 33.13], [-1.58, 10.48, 33.12], [-1.45, 10.52, 30.44], [4.13, 0.74, 30.35], [2.28, 6.51, 46.95], [0.34, 4.51, 47.06], [0.35, 4.52, 44.25], [2.28, 2.52, 44.21], [6.15, 2.52, 41.45], [0.34, 4.52, 41.45], [0.34, 4.52, 38.67], [-1.6, 6.51, 38.67], [6.15, 2.52, 35.89], [0.34, 4.52, 35.89], [0.32, 4.56, 33.1], [6.17, 2.49, 33.16], [6.27, 2.41, 30.46], [0.33, 4.39, 30.37], [-1.6, 6.51, 46.95], [4.21, 4.51, 47.06], [4.22, 4.52, 44.25], [6.15, 2.52, 44.21], [2.27, 2.52, 41.45], [4.21, 4.52, 41.45], [4.21, 4.52, 38.67], [2.27, 6.51, 38.67], [2.27, 2.52, 35.89], [4.21, 4.52, 35.89], [4.23, 4.54, 33.16], [2.25, 2.51, 33.25], [2.13, 2.48, 30.66], [4.17, 4.39, 30.48], [2.28, 10.5, 46.95], [0.34, 8.5, 47.06], [0.35, 8.51, 44.25], [2.28, 6.51, 44.21], [-1.6, 6.51, 41.45], [0.34, 8.51, 41.45], [0.34, 8.51, 38.67], [-1.6, 10.5, 38.67], [-1.6, 6.51, 35.89], [0.34, 8.51, 35.89], [0.35, 8.47, 32.99], [-1.61, 6.53, 33.03], [-1.54, 6.34, 29.88], [0.38, 8.55, 30.15], [-1.6, 10.5, 46.95], [4.21, 8.5, 47.06], [4.22, 8.51, 44.25], [-1.6, 6.51, 44.21], [2.27, 6.51, 41.45], [4.21, 8.51, 41.45], [4.21, 8.51, 38.67], [2.27, 10.5, 38.67], [2.27, 6.51, 35.89], [4.21, 8.51, 35.89], [4.2, 8.48, 33.0], [2.29, 6.52, 33.04], [2.19, 6.43, 30.08], [4.26, 8.56, 29.99]], "relaxed_positions_A": [[5.54, 0.83, 6.7], [3.91, 8.93, 7.15], [2.1, 7.1, 7.01], [-2.1, 6.92, 6.91], [3.98, 2.82, 7.64], [-3.7, 11.83, 7.89], [1.88, 6.39, 8.63], [-1.73, 10.06, 8.44], [-0.01, 6.03, 8.65], [-1.94, 6.27, 8.55], [3.92, 6.63, 8.98], [1.82, 10.15, 8.3], [1.92, 0.05, 8.83], [6.02, 0.12, 8.25], [6.1, 1.84, 9.2], [1.6, 1.94, 9.13], [3.72, 0.36, 8.52], [2.3, 4.54, 9.02], [5.49, 4.42, 8.92], [3.92, 9.24, 9.88], [1.68, 7.6, 10.12], [-1.62, 7.48, 10.16], [-1.95, 9.36, 10.23], [1.86, 9.67, 10.24], [-2.11, 11.52, 10.59], [3.87, 2.82, 10.48], [6.01, 3.24, 10.49], [0.01, 3.8, 10.56], [2.16, 11.52, 10.47], [2.04, 3.26, 10.51], [0.01, 9.77, 10.64], [3.85, 6.77, 11.67], [6.07, 2.05, 12.06], [1.71, 2.06, 12.05], [3.93, 0.36, 12.13], [-2.39, 9.37, 12.12], [2.42, 9.41, 12.12], [0.0, 6.32, 12.13], [5.56, 4.56, 12.03], [2.2, 4.58, 12.07], [0.0, 0.07, 12.64], [-0.0, 8.93, 13.51], [5.94, 3.41, 13.62], [2.19, 7.16, 13.62], [3.88, 2.87, 13.64], [2.09, 3.34, 13.64], [-0.01, 3.86, 13.64], [-2.19, 7.15, 13.65], [1.79, 9.16, 13.92], [-2.06, 9.17, 13.99], [-1.65, 11.09, 14.23], [1.65, 11.1, 14.23], [3.88, 9.41, 14.38], [6.25, 1.83, 14.71], [1.46, 1.83, 14.71], [0.01, 6.22, 15.05], [5.52, 4.54, 15.19], [2.23, 4.54, 15.2], [1.81, 6.47, 15.43], [-2.09, 6.48, 15.51], [1.68, 8.48, 15.78], [3.87, 11.77, 15.78], [2.09, 0.32, 15.79], [3.88, 0.79, 15.79], [-1.69, 8.47, 15.8], [5.94, 0.26, 15.81], [3.87, 6.7, 15.91], [0.0, 3.59, 16.79], [-1.68, 10.99, 17.26], [1.69, 10.97, 17.29], [3.87, 9.27, 17.31], [1.5, 6.25, 17.34], [-1.46, 6.25, 17.34], [3.87, 3.24, 17.38], [1.69, 1.54, 17.4], [6.06, 1.52, 17.42], [0.0, 8.92, 17.9], [3.87, 5.81, 18.77], [2.06, 0.28, 18.87], [6.06, 4.04, 18.88], [3.88, 11.72, 18.9], [5.96, 0.21, 18.9], [3.87, 0.73, 18.9], [1.68, 4.02, 18.91], [5.66, 6.03, 19.18], [1.81, 6.04, 19.25], [2.23, 7.97, 19.49], [-2.23, 7.97, 19.49], [0.01, 6.28, 19.64], [-1.5, 10.68, 19.97], [1.46, 10.68, 19.97], [3.88, 3.1, 20.31], [1.65, 1.41, 20.45], [6.1, 1.41, 20.46], [5.69, 3.34, 20.69], [1.79, 3.35, 20.76], [5.56, 5.36, 21.04], [-0.01, 8.65, 21.04], [2.09, 9.17, 21.05], [3.88, 9.63, 21.05], [2.19, 5.34, 21.06], [-1.81, 9.1, 21.07], [-0.0, 3.57, 21.17], [3.87, 0.46, 22.05], [2.2, 7.95, 22.61], [-2.17, 7.91, 22.63], [-0.01, 6.18, 22.55], [5.38, 3.13, 22.57], [2.42, 3.11, 22.58], [-0.03, 0.19, 22.55], [1.7, 10.47, 22.6], [-1.68, 10.43, 22.65], [3.91, 5.71, 23.05], [-0.02, 2.73, 24.02], [2.04, 9.33, 24.15], [2.1, 0.96, 24.11], [0.04, 8.7, 24.14], [-1.73, 9.2, 24.19], [3.87, 9.7, 24.19], [5.6, 0.96, 24.23], [1.75, 3.11, 24.41], [5.68, 2.81, 24.51], [6.11, 4.86, 24.64], [1.63, 5.01, 24.56], [3.86, 3.21, 24.81], [2.31, 8.05, 25.71], [-2.32, 7.93, 25.58], [0.15, 0.17, 26.23], [1.65, 10.64, 25.48], [-1.62, 10.55, 25.58], [1.95, 0.49, 25.89], [5.63, 0.35, 26.47], [1.73, 2.47, 26.23], [3.84, 5.79, 25.78], [-1.86, 6.1, 26.08], [0.02, 6.48, 26.08], [5.94, 2.31, 26.44], [1.96, 6.25, 26.16], [3.72, 0.64, 26.77], [3.89, 9.61, 27.09], [5.69, 5.51, 27.76], [2.15, 5.78, 27.87], [3.82, 3.55, 27.55], [2.16, 11.53, 28.01], [2.28, 2.51, 46.97], [0.34, 0.51, 47.08], [0.35, 0.52, 44.27], [-1.6, 10.49, 44.24], [2.27, 10.49, 41.47], [0.34, 0.51, 41.47], [0.34, 0.51, 38.69], [6.15, 2.51, 38.69], [2.27, 10.49, 35.91], [0.34, 0.51, 35.91], [0.34, 0.47, 33.14], [2.26, 10.49, 33.04], [2.13, 10.7, 30.2], [0.44, 0.45, 30.31], [6.15, 2.51, 46.97], [4.21, 0.51, 47.08], [4.22, 0.52, 44.27], [2.28, 10.49, 44.24], [-1.6, 10.49, 41.47], [4.21, 0.51, 41.47], [4.21, 0.51, 38.69], [2.27, 2.51, 38.69], [-1.6, 10.49, 35.91], [4.21, 0.51, 35.91], [4.21, 0.53, 33.14], [-1.59, 10.47, 33.14], [-1.48, 10.52, 30.46], [4.12, 0.72, 30.35], [2.28, 6.5, 46.97], [0.34, 4.5, 47.08], [0.35, 4.51, 44.27], [2.28, 2.51, 44.24], [6.15, 2.51, 41.47], [0.34, 4.5, 41.47], [0.34, 4.5, 38.69], [-1.6, 6.5, 38.69], [6.15, 2.51, 35.91], [0.34, 4.5, 35.91], [0.32, 4.56, 33.12], [6.17, 2.49, 33.17], [6.26, 2.42, 30.47], [0.32, 4.39, 30.38], [-1.6, 6.5, 46.97], [4.21, 4.5, 47.08], [4.22, 4.51, 44.27], [6.15, 2.51, 44.24], [2.27, 2.51, 41.47], [4.21, 4.5, 41.47], [4.21, 4.5, 38.69], [2.27, 6.5, 38.69], [2.27, 2.51, 35.91], [4.21, 4.5, 35.91], [4.22, 4.53, 33.18], [2.25, 2.51, 33.27], [2.14, 2.49, 30.68], [4.17, 4.38, 30.49], [2.28, 10.49, 46.97], [0.34, 8.49, 47.08], [0.35, 8.5, 44.27], [2.28, 6.5, 44.24], [-1.6, 6.5, 41.47], [0.34, 8.5, 41.47], [0.34, 8.5, 38.69], [-1.6, 10.49, 38.69], [-1.6, 6.5, 35.91], [0.34, 8.5, 35.91], [0.35, 8.46, 33.01], [-1.61, 6.53, 33.03], [-1.56, 6.34, 29.89], [0.35, 8.54, 30.14], [-1.6, 10.49, 46.97], [4.21, 8.49, 47.08], [4.22, 8.5, 44.27], [-1.6, 6.5, 44.24], [2.27, 6.5, 41.47], [4.21, 8.5, 41.47], [4.21, 8.5, 38.69], [2.27, 10.49, 38.69], [2.27, 6.5, 35.91], [4.21, 8.5, 35.91], [4.2, 8.48, 33.03], [2.28, 6.51, 33.04], [2.19, 6.42, 30.09], [4.24, 8.56, 30.02]], "largest_force_eV_per_A": 0.05}, "notes_on_the_results": {"warnings": ["BaNb₂O₆'s bare levels, and so the dipole, are those of its partly filled plane, and may be far from a real surface's. So may the line-up, where the crystals hardly bond."]}, "run_times": ["structure search with the learned potential PET-MAD and D3 (228 atoms): 499 s on 16 vCPUs (Intel Xeon).", "r²SCAN+rVV10 potentials and edges of a bulk crystal in our DFT code, 2 runs (2 to 36 atoms): 4 to 14 s each on 16 vCPUs (AMD EPYC).", "HSE06 band edges of a bulk crystal in our DFT code (36 atoms): 18 s on 60 vCPUs (AMD EPYC).", "HSE06 band edges of a bulk crystal in our DFT code (2 atoms): 5 s on 16 vCPUs (Intel Xeon).", "r²SCAN+rVV10 relaxation of a slab in our DFT code, 3 runs (84 to 228 atoms): 35 to 356 s each on 16 vCPUs (AMD EPYC).", "r²SCAN+rVV10 single point of a slab in our DFT code, 3 runs (84 to 228 atoms): 33 to 311 s each on 16 vCPUs (AMD EPYC, Intel Xeon)."]}